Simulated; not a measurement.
{"formula": "Ca2PdF6", "space_group": "Cmce", "property": "orbital make-up of the electronic states", "method": {"name": "r²SCAN, with Löwdin's projections of the states", "program": "our DFT code", "known_error": "In our tests on 61 crystals, our DFT code and VASP agreed within 0.05 eV on a centre and 1 point on a share nine times in ten, but another choice of orbitals often changes a share by 10 to 60% of itself, and typically moves a centre by 0.1 eV, or by 0.3 for an early metal's d and 0.7 for a metal's p."}, "notes": ["Our DFT code projects the states on free atoms' orbitals, made orthogonal by Löwdin's method, and our own script averages over energy, so counts and shares are approximate.", "A shell's centre is the mean energy of the middle 80% of its filled states, over all its element's atoms, and its marks are the means around their 10% and 90% points. Its count includes its share of the bonds, so a formally empty shell has one too.", "What a shell has below the lowest energy that is counted, as in the 2s bands of N, O and F, is left out, so its count can be short.", "Energies are from the valence-band top, and states are counted down to −12 eV. A shell may have gaps between its marks, so its centre is a mean and needn't be a level. Weight in a distant band can pull a mark far out, and the centre too.", "The shares of the highest filled and the lowest empty state are means over any states that are degenerate with them. Those within 0.3 eV can differ, since a flatter band nearby can outweigh that state.", "The rest of the states lies in shells that aren't named, such as most elements' outer s, or in no orbital, as between the atoms. Most metals' empty p shells aren't projected on, so their neighbours' counts and shares take in part of that weight.", "The empty d shell of Ca is projected on for the shares, and not for the counts.", "The d shell of Ca is wide enough to take in part of the neighbours' states, so its weight in the filled states can be too high.", "The remaining notes are on the crystal's structure and ground state.", "In our tests on compounds of Rh, Ir, Pd, Pt or Au with oxygen or a halogen, the gap in r²SCAN was typically 30 to 50% narrower than HSE06's, which may itself be too wide."], "structure": {"cell": {"a": 16.101, "b": 5.49, "c": 5.481}, "sites": [["Ca", "8d", 0.3332, 0, 0], ["Pd", "4a", 0, 0, 0], ["F", "8e", 0.25, 0.2357, 0.25], ["F", "16g", 0.0902, 0.1743, 0.8245]], "relaxed_in": "r²SCAN", "starting_structure": "a guess, made by putting other elements into another crystal's structure, and relaxing or resizing it with learned potentials"}, "values": {"filled_shells": {"Pd 4d": {"electrons_per_atom": 8.4, "centre_eV": -1.28, "lower_mark_eV": -5.7, "upper_mark_eV": 0.0}, "F 2p": {"electrons_per_atom": 5.7, "centre_eV": -4.27, "lower_mark_eV": -5.7, "upper_mark_eV": -3.0}}, "shares_within_0.3_eV_of_the_valence_band_top_percent": {"Pd 4d": 78, "F 2p": 15, "the rest": 7}, "shares_within_0.3_eV_of_the_conduction_band_bottom_percent": {"Pd 4d": 64, "F 2p": 30, "Ca 3d": 1, "the rest": 5}, "shares_of_the_highest_filled_state_percent": {"Pd 4d": 79, "F 2p": 15, "the rest": 6}, "shares_of_the_lowest_empty_state_percent": {"Pd 4d": 64, "F 2p": 29, "Ca 3d": 2, "the rest": 6}}, "ground_state": {"method": "r²SCAN", "program": "our DFT code", "energy_above_hull_meV_per_atom": 10, "magnetic_order": "none"}, "run_times": {"this_property": ["Our DFT code, r²SCAN single point with density of states, 2 runs (18 atoms, 5×5×5 k-mesh, 1,210-point k-mesh for the density of states): 25 to 26 s each on 16 vCPUs (AMD EPYC).", "Of these, the runs added for the analysis of the shells (methods run: r²SCAN) used 6.9 vCPU-minutes.", "Of these, the runs added for the analysis of the band edges (methods run: r²SCAN) used 6.7 vCPU-minutes.", "A calculation may also rest on runs that weren't added for it."]}}